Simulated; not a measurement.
{"material": "amorphous Si₆₃Y₃₇ oxynitride with 16% N", "family": "silicate, aluminate and oxynitride glasses", "design": {"Al": 0, "Mg": 0, "Sr": 0, "La": 0, "Y": 37, "Sc": 0, "Ta": 0, "Ti": 0, "nitrogen": 16}, "nominal_atomic_percent": {"Si": 23.5, "Y": 13.8, "O": 52.66, "N": 10.03}, "method": "One small cell of this glass, which a learned potential quenched from the melt. r²SCAN in the DFT code relaxed the atoms without spin, in a cell whose volume the potential had set, and HSE06 was run on the result. A gap lies between a cell's highest filled and lowest empty levels at Γ, so tail and defect states count. The formation energy is from the elements' crystals and O₂ and N₂ molecules, with no correction. The quench is many orders of magnitude faster than any real melt's, and the glass has no hydrogen or pores, so a deposited film may be denser or lighter. This composition may crystallise, unmix or lose nitrogen when it is really melted.", "check_against_measurements": "None of these values has been checked against measurements.", "atoms_in_the_cell": {"N": 8, "O": 42, "Si": 18, "Y": 12}, "shows_crystalline_order": false, "formation_energy_ev_per_atom": -2.938, "r2scan_gap_ev": 3.828, "hse06_gap_ev": 4.718, "relaxation": {"converged": true, "steps": 12, "energy_change_ev": -0.128, "largest_force_left_ev_per_angstrom": 0.049}, "structure_from_the_learned_potential": {"cubic_cell_side_angstrom": 10.23, "positions_angstrom": {"N": [[7.779, 8.503, 7.513], [4.813, 7.574, 7.238], [8.739, 10.106, 9.79], [6.667, 2.907, 6.561], [0.959, 6.273, 0.791], [3.027, 8.161, 9.567], [2.228, 6.831, 6.968], [0.272, 7.941, 8.659]], "O": [[3.659, 5.631, 8.912], [7.02, 6.357, 6.056], [0.837, 0.631, 4.049], [6.48, 8.369, 9.773], [1.437, 8.808, 1.383], [3.459, 6.878, 1.76], [9.329, 6.77, 2.726], [10.029, 6.028, 6.386], [3.215, 9.355, 5.892], [0.375, 3.056, 5.788], [4.079, 7.301, 4.382], [1.015, 1.818, 0.929], [7.044, 3.193, 8.977], [3.418, 2.729, 2.22], [5.838, 1.051, 8.479], [7.412, 1.9, 4.03], [1.412, 6.255, 3.642], [5.749, 4.014, 0.836], [8.024, 4.265, 4.719], [8.299, 8.543, 4.539], [1.89, 3.899, 7.676], [2.917, 3.292, 4.769], [3.23, 0.937, 0.128], [5.985, 6.774, 2.572], [8.606, 7.335, 0.009], [4.41, 1.258, 4.156], [6.826, 6.044, 8.461], [9.68, 2.753, 8.267], [0.087, 8.557, 6.064], [8.163, 4.72, 0.696], [4.747, 9.06, 2.32], [8.275, 2.273, 0.852], [8.959, 0.193, 2.363], [0.122, 4.204, 2.494], [5.798, 9.009, 5.215], [5.447, 3.665, 4.035], [1.506, 1.244, 7.54], [9.781, 5.3, 8.96], [4.341, 3.246, 8.161], [8.739, 0.413, 6.075], [6.579, 0.412, 1.306], [2.542, 3.554, 10.141]], "Si": [[3.383, 7.134, 8.176], [4.416, 8.329, 5.693], [8.058, 8.601, 9.277], [2.607, 2.209, 0.91], [5.789, 2.606, 7.968], [4.074, 2.796, 3.734], [0.62, 7.329, 7.087], [4.53, 7.532, 2.815], [6.796, 3.16, 4.881], [0.41, 5.834, 2.455], [8.166, 0.598, 1.015], [6.498, 7.214, 7.345], [7.168, 3.466, 0.401], [3.137, 4.13, 8.74], [2.284, 7.503, 0.786], [10.062, 6.704, 9.719], [0.778, 2.679, 7.327], [8.706, 9.025, 6.056]], "Y": [[1.745, 5.139, 5.462], [10.206, 3.734, 0.268], [2.426, 0.962, 5.409], [8.316, 4.78, 7.216], [9.641, 2.267, 3.801], [7.622, 6.402, 4.023], [1.266, 9.956, 9.636], [6.516, 6.201, 0.416], [4.947, 9.833, 0.044], [6.257, 0.057, 3.586], [8.09, 1.148, 7.927], [0.1, 8.943, 3.296]]}}, "structure_relaxed_by_dft": {"cubic_cell_side_angstrom": 10.23, "positions_angstrom": {"N": [[7.766, 8.462, 7.531], [4.789, 7.599, 7.239], [8.717, 10.108, 9.774], [6.68, 2.869, 6.562], [0.916, 6.263, 0.779], [3.023, 8.105, 9.558], [2.222, 6.8, 6.925], [0.293, 7.936, 8.625]], "O": [[3.643, 5.593, 8.867], [6.978, 6.363, 6.088], [0.91, 0.555, 4.032], [6.455, 8.388, 9.809], [1.41, 8.787, 1.346], [3.413, 6.888, 1.79], [9.196, 6.786, 2.657], [10.024, 6.001, 6.37], [3.187, 9.381, 5.884], [0.486, 2.932, 5.731], [4.05, 7.331, 4.384], [1.015, 1.965, 1.2], [7.044, 3.182, 8.996], [3.528, 2.718, 2.195], [5.848, 1.029, 8.492], [7.52, 1.903, 4.053], [1.261, 6.458, 3.631], [5.808, 4.014, 0.884], [8.035, 4.317, 4.786], [8.305, 8.521, 4.567], [1.893, 3.877, 7.642], [2.965, 3.381, 4.686], [3.138, 0.931, 0.144], [5.945, 6.806, 2.567], [8.601, 7.343, 10.214], [4.445, 1.306, 4.195], [6.765, 6.041, 8.492], [9.696, 2.78, 8.237], [0.086, 8.522, 6.053], [8.206, 4.711, 0.649], [4.708, 9.096, 2.333], [8.31, 2.272, 0.863], [9.014, 0.2, 2.353], [0.114, 4.268, 2.533], [5.778, 9.024, 5.215], [5.54, 3.664, 4.018], [1.49, 1.207, 7.59], [9.777, 5.317, 8.927], [4.334, 3.177, 8.166], [8.77, 0.362, 6.131], [6.596, 0.436, 1.328], [2.503, 3.528, 10.121]], "Si": [[3.37, 7.096, 8.147], [4.394, 8.353, 5.694], [8.015, 8.609, 9.28], [2.604, 2.225, 0.958], [5.805, 2.581, 7.98], [4.147, 2.838, 3.724], [0.619, 7.299, 7.062], [4.498, 7.562, 2.82], [6.875, 3.156, 4.888], [0.312, 5.894, 2.445], [8.181, 0.59, 1.016], [6.462, 7.209, 7.372], [7.202, 3.461, 0.407], [3.13, 4.084, 8.718], [2.26, 7.475, 0.781], [10.049, 6.714, 9.684], [0.794, 2.644, 7.306], [8.708, 8.987, 6.09]], "Y": [[1.719, 5.151, 5.392], [0.018, 3.797, 0.269], [2.453, 1.022, 5.419], [8.272, 4.802, 7.216], [9.757, 2.161, 3.607], [7.544, 6.416, 4.05], [1.28, 9.878, 9.557], [6.546, 6.196, 0.455], [4.936, 9.865, 0.077], [6.242, 0.082, 3.615], [8.102, 1.165, 7.916], [0.137, 8.847, 3.371]]}}, "run_times": ["a learned potential's quench at 7 K/ps in LAMMPS, 4 melts to a run, 4 runs (397 to 402 atoms): 3,435 to 4,429 s each on 4 vCPUs (AMD EPYC, Intel Xeon).", "a learned potential's quench of 6 small cells in LAMMPS (83 atoms): 251 s on 4 vCPUs (AMD EPYC).", "r²SCAN relaxation, 6 runs (78 to 83 atoms): 23 to 76 s each on 16 vCPUs (AMD EPYC, Intel Xeon).", "r²SCAN single point, 6 runs (78 to 83 atoms): 6 to 9 s each on 16 vCPUs (AMD EPYC, Intel Xeon).", "HSE06 single point, 6 runs (78 to 83 atoms): 13 to 21 s each on 16 vCPUs (AMD EPYC, Intel Xeon)."]}